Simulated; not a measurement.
{"formula": "Rb4NaAt5", "space_group": "R-3m", "property": "relaxed structure and formation energy", "method": {"name": "r²SCAN+rVV10", "program": "our DFT code", "known_error": "On compounds with a large volume per atom in our tests, it missed measured formation enthalpies by 0.06 eV per atom and volumes by 1.7% on average."}, "notes": ["A learned potential took the relaxation's first steps, and DFT finished it. No distortion of lower symmetry was looked for, except any that an order of spins or orbitals brings, so the crystal may be unstable against one.", "The values with spin–orbit coupling rest on a further run, with no atom moved. All the others leave it out. In our tests on six compounds, our DFT code and VASP differed by 0.01 eV per atom on average in the coupling's effect on the formation energy.", "The hull is built from a list of measured and predicted phases of these elements, in the same method. Most of those were relaxed by a learned potential and then loosely by DFT, which in a few left the potential's cell as it was.", "A label such as Rb1 counts that element's sites, in the structure's order.", "The formation energy is relative to bcc Rb, bcc Na and solid At₂ (a calculated form, as the solid has never been made).", "Our list of phases has no other structure of this formula, so none was compared.", "Nearly all the compounds of At from which the hull is built are copies of like elements' compounds, so a missing competing phase is likelier than usual.", "Spin–orbit coupling, left out unless a result names it, is strong in At. In our r²SCAN tests it raised four astatides' formation energies by 0.2 eV per At atom, lowered KAtF₄'s by as much, and narrowed the astatides' gaps by up to 0.9 eV.", "Astatine has no stable isotope, so this crystal is radioactive.", "The gap in r²SCAN+rVV10 is typically 20 to 30% too narrow, by our tests.", "With spin–orbit coupling a gap in r²SCAN+rVV10 is usually too narrow, so it needn't be nearer the real one than the gap without."], "structure": {"cell": {"a": 5.119, "c": 64.138}, "sites": [["Rb", "6c", 0, 0, 0.2016], ["Rb", "6c", 0, 0, 0.3951], ["Na", "3a", 0, 0, 0], ["At", "3b", 0, 0, 0.5], ["At", "6c", 0, 0, 0.0967], ["At", "6c", 0, 0, 0.3067]], "relaxed_in": "r²SCAN+rVV10", "before_relaxation": {"source": "a guess, made by putting other elements into another crystal's structure, with its cell estimated from like compounds, by learned potentials and a fit to DFT's volumes", "space_group": "R-3m", "cell": {"a": 5.218, "c": 65.045}, "sites": [["Rb", "6c", 0, 0, 0.2026], ["Rb", "6c", 0, 0, 0.3935], ["Na", "3a", 0, 0, 0], ["At", "3b", 0, 0, 0.5], ["At", "6c", 0, 0, 0.0951], ["At", "6c", 0, 0, 0.3091]]}}, "values": {"formation_energy_eV_per_atom": -1.453, "energy_above_hull_meV_per_atom": 12, "band_gap_eV": 3.37, "gap_is_direct": true, "least_direct_gap_eV": 3.37, "density_g_per_cm3": 4.84, "volume_Å3_per_atom": 48.51, "magnetic_order": "none", "formation_energy_with_spin_orbit_eV_per_atom": -1.34, "band_gap_with_spin_orbit_eV": 2.55, "least_direct_gap_with_spin_orbit_eV": 2.55, "dimensions_of_bonding": 3, "is_polar": false, "nearest_neighbours_Å": {"Na–At": 3.41, "Rb–At": 3.71}, "neighbours": {"Rb1": "6 At at 3.71 Å [RbAt₆ octahedron]", "Rb2": "6 At (3 at 3.71 and 3 at 3.72 Å) [RbAt₆ octahedron]", "Na": "6 At at 3.41 Å [NaAt₆ octahedron, angles 83 to 97°]", "At1": "6 Rb at 3.71 Å", "At2": "6 Rb at 3.71 Å", "At3": "3 Na at 3.41 Å and 3 Rb at 3.72 Å"}, "lowest_mixture_of_other_formulas": [{"formula": "RbAt", "space_group": "Pm-3m", "share_of_atoms": 0.8, "formation_energy_eV_per_atom": -1.516, "structure_is_by_analogy": true}, {"formula": "NaAt", "space_group": "Fm-3m", "share_of_atoms": 0.2, "formation_energy_eV_per_atom": -1.26, "structure_is_by_analogy": true}], "energy_above_that_mixture_meV_per_atom": 12}, "notes_on_the_results": {"notes": ["The relaxed crystal is itself among the listed phases, one built by analogy with a form of Rb₄NaI₅.", "No moments survive from a start with parallel spins.", "The band gap is direct, at Γ. The valence bands are as high at a point near k = (0.08, 0, 0.33), to within 0.01 eV. Here k is in the reciprocal axes of the conventional cell."]}, "run_times": {"relaxation_and_ground_state": ["The learned potential PET-MAD, first guess at the structure, which DFT may not use (10 atoms): 11 s on 4 vCPUs (AMD EPYC).", "Our DFT code, r²SCAN+rVV10 single point, 2 runs (10 atoms): 12 s (16 k-points) and 36 s (25 k-points, spin-polarised) on 4 vCPUs (AMD EPYC).", "Our DFT code, r²SCAN+rVV10 relaxation, 2 runs (10 atoms, 25 k-points): 23 s (2 steps) and 5.1 min (30 steps) on 4 vCPUs (AMD EPYC).", "Our DFT code, r²SCAN+rVV10 relaxation (10 atoms, 100 k-points, 2 steps): 14 s on 16 vCPUs (AMD EPYC).", "Our DFT code, r²SCAN+rVV10 single point with band energies, 2 runs (10 atoms, 25 k-points): 17 s (bands at 14 k-points) and 19 s (bands at 21 k-points) on 4 vCPUs (AMD EPYC).", "Our DFT code, r²SCAN+rVV10+SOC single point with band energies, 2 runs (10 atoms, 16 k-points): 32 s (bands at 9 k-points) and 2.6 min (with a search for the band edges over many further k-points) on 16 vCPUs (AMD EPYC).", "Together these used 82 vCPU-minutes."]}}